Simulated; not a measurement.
{"formula": "CaLa8S12", "space_group": "Cc", "property": "Bader charges", "method": {"name": "r²SCAN, with Bader's analysis of the density", "program": "our DFT code", "known_error": "In our tests on over 100 crystals, our DFT code's and VASP's mean charges of an element differed by 0.01 e in the median, and by about 0.3 e at most, in perchlorates, where our DFT code's match a calculation with all the electrons."}, "notes": ["A Bader charge is not an oxidation state: in a salt it's usually smaller, and in an alloy it also counts how the atoms share the space.", "Our own script averages the atoms' charges, and gives any maximum of the density on a bond between two like atoms of a non-metal or metalloid to those atoms.", "Electrons between the atoms, as in an electride, count as an atom's unless the density has a maximum there."], "structure": {"cell": {"a": 12.373, "b": 12.374, "c": 14.491, "beta": 115.31}, "sites": [["Ca", "4a", 0.0007, 0.0609, -0.0003], ["La", "4a", 0.0401, 0.1838, 0.3338], ["La", "4a", 0.0624, 0.1251, 0.7497], ["La", "4a", 0.1684, 0.4392, 0.8326], ["La", "4a", 0.2077, 0.3102, 0.1665], ["La", "4a", 0.2316, 0.3777, 0.5808], ["La", "4a", 0.3294, 0.061, 0.6666], ["La", "4a", 0.3759, 0.186, 0.0005], ["La", "4a", 0.3988, 0.1292, 0.4178], ["S", "4a", 0.0034, 0.4281, 0.3818], ["S", "4a", 0.049, 0.5002, 0.1159], ["S", "4a", 0.0893, 0.1796, 0.5503], ["S", "4a", 0.113, 0.2445, 0.9518], ["S", "4a", 0.1655, 0.0744, 0.2126], ["S", "4a", 0.217, 0.0035, 0.4503], ["S", "4a", 0.2511, 0.3224, 0.3822], ["S", "4a", 0.2799, 0.2503, 0.7853], ["S", "4a", 0.3399, 0.425, 0.0475], ["S", "4a", 0.3798, 0.4967, 0.2846], ["S", "4a", 0.421, 0.1739, 0.2172], ["S", "4a", 0.444, 0.2473, 0.6192]], "relaxed_in": "r²SCAN", "starting_structure": "a guess, made by putting other elements into another crystal's structure, and relaxing or resizing it with learned potentials"}, "values": {"mean_charges_e": {"Ca": 1.53, "La": 1.83, "S": -1.34}, "mean_basin_volumes_Å3": {"Ca": 13.7, "La": 20.8, "S": 26.8}}, "ground_state": {"method": "r²SCAN", "program": "our DFT code", "energy_above_hull_meV_per_atom": 24, "magnetic_order": "none"}, "notes_on_the_results": {"notes": ["The remaining notes are on the crystal's structure and ground state.", "The ground state's Fermi level lies about 0.4 eV above a gap of about 2.4 eV, with 4 electrons between them for every 42 atoms."]}, "run_times": {"this_property": ["Our DFT code, r²SCAN single point with Bader charges (42 atoms, 96 k-points): 1.9 min on 16 vCPUs (AMD EPYC)."]}}